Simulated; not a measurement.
{"series": "Core-level shifts of Hf in α-quartz SiO₂", "what_changes": "its site, its partner and the charge", "about": "These values are gathered from the members' own records, and the series may have further members that aren't given here. A pair of members is compared in the methods that have both. The methods disagree on it if two put it in opposite orders, each by more than any stated margin, and it's otherwise too close to tell if one is within that margin. Signs are counted likewise. A percentage is null where the mean size is within the margin. Agreement between methods doesn't show that they're right.", "quantities": [{"quantity": "its Hf 4f shift, against the line of Hf_Si(0) in the same crystal, in eV", "methods_and_checks": ["Each is a ΔSCF shift in VASP, with a whole core hole, on r²SCAN's structure in a cell of 144 sites, and is positive for a higher binding energy. A small v is a vacancy. This method missed its lab check: r²SCAN's shifts of hosts' atoms were a mean 56% off those measured for the same bonds at surfaces, at interfaces and in films, mostly too large at charged defects and too small at neutral ones, and its shifts of guests were 89% off. That of Si–H in silicon had the wrong sign, and no metal's line was checked. In our tests on a few gas molecules, this PAW file for Hf, with its frozen core, made Hf 4f shifts from the HfO₂ molecule's line about 0.3 eV (19%) larger than all-electron ΔSCF's in PySCF."], "members": [{"member": "As_Si–Hf_Si(+1)", "note": "The Hf has 4 O at 1.90 to 1.99 Å.", "r²SCAN": 1.15, "HSE06": 1.16, "PBEsol": 1.13}, {"member": "B_Si–Hf_Si(-1)", "note": "The Hf has 4 O at 1.89 to 1.95 Å.", "r²SCAN": -1.17, "HSE06": -1.17, "PBEsol": -1.15}, {"member": "C_Si–Hf_Si(0)", "note": "The Hf has 4 O at 1.92 to 1.96 Å.", "r²SCAN": 0.22, "HSE06": 0.24, "PBEsol": 0.2}, {"member": "F_O–Hf_Si(+1)", "note": "The Hf has 6 O at 1.89 to 2.84 Å.", "r²SCAN": 1.59, "HSE06": 1.62, "PBEsol": 1.52}, {"member": "F_O–Hf_Si(-1)", "note": "The Hf has 3 O at 1.95 to 2.00 Å and 1 F at 1.97 Å.", "r²SCAN": -1.55, "HSE06": -1.56, "PBEsol": -1.49}, {"member": "Hf_Si–Cu_i(+1)", "note": "The Hf has 4 O at 1.90 to 1.98 Å.", "r²SCAN": 1.08, "HSE06": 1.19, "PBEsol": 1.06}, {"member": "Hf_Si–F_i(-1)", "note": "The Hf has 4 O at 1.95 to 2.00 Å and 1 F at 2.00 Å.", "r²SCAN": -1.37, "HSE06": -1.38, "PBEsol": -1.37}, {"member": "Hf_Si–H_i(+1)", "note": "The Hf has 4 O at 1.90 to 2.09 Å.", "r²SCAN": 1.64, "HSE06": 1.68, "PBEsol": 1.6}, {"member": "Hf_Si–H_i(-1)", "note": "The Hf has 1 H at 1.90 Å and 4 O at 1.95 to 1.99 Å.", "r²SCAN": -1.68, "HSE06": -1.72, "PBEsol": -1.66}, {"member": "Hf_Si–K_i(+1)", "note": "The Hf has 4 O at 1.91 to 1.97 Å.", "r²SCAN": 0.85, "HSE06": 0.86, "PBEsol": 0.84}, {"member": "Hf_Si–Li_i(+1)", "note": "The Hf has 4 O at 1.90 to 1.97 Å.", "r²SCAN": 1.29, "HSE06": 1.32, "PBEsol": 1.26}, {"member": "Hf_Si–Na_i(+1)", "note": "The Hf has 4 O at 1.92 to 1.96 Å.", "r²SCAN": 0.9, "HSE06": 0.91, "PBEsol": 0.89}, {"member": "Hf_Si–O_i(-2)", "note": "The Hf has 5 O at 1.96 to 2.07 Å.", "r²SCAN": -2.36, "HSE06": -2.37, "PBEsol": -2.35}, {"member": "Hf_Si–O_i(0)", "note": "The Hf has 5 O at 1.92 to 2.14 Å.", "r²SCAN": 0.15, "HSE06": 0.17, "PBEsol": 0.11}, {"member": "Hf_Si–P_Si(+1)", "note": "The Hf has 4 O at 1.90 to 2.00 Å.", "r²SCAN": 1.24, "HSE06": 1.26, "PBEsol": 1.22}, {"member": "Hf_Si–S_O(0)", "note": "The Hf has 3 O at 1.92 Å and 1 S at 2.37 Å.", "r²SCAN": -0.18, "HSE06": -0.17, "PBEsol": -0.18}, {"member": "Hf_Si–v_O(+2)", "note": "The Hf has 6 O at 1.88 to 2.59 Å. In r²SCAN the core levels of the atoms far from Hf_Si–v_O(+2) scatter by 0.23 eV, so its alignment is less sure, and any error in that moves all its shifts alike.", "r²SCAN": 2.05, "HSE06": 2.08, "PBEsol": 1.98}, {"member": "Hf_Si–v_O(0)", "note": "The Hf has 3 O at 1.90 to 1.92 Å.", "r²SCAN": 0.03, "HSE06": 0.04, "PBEsol": 0.09}, {"member": "Hf_Si–v_Si(0)", "note": "The Hf has 6 O at 1.89 to 2.77 Å.", "r²SCAN": 0.45, "HSE06": 0.51, "PBEsol": 0.38}], "agreement": {"margin": 0.1, "all methods": {"on_each_member's_sign": {"agree": 18, "disagree": 0, "too_close_to_tell": 1}, "on_each_pair's_order": {"agree": 163, "disagree": 0, "too_close_to_tell": 8}}, "HSE06 against r²SCAN": {"on_each_member's_sign": {"agree": 18, "disagree": 0, "too_close_to_tell": 1}, "on_each_pair's_order": {"agree": 164, "disagree": 0, "too_close_to_tell": 7}, "mean_difference": 0.0179, "mean_absolute_difference_as_percent_of_the_mean_size": 2.3, "mean_absolute_difference_in_changes_between_members_as_percent_of_their_mean_size": 2.2}, "PBEsol against r²SCAN": {"on_each_member's_sign": {"agree": 18, "disagree": 0, "too_close_to_tell": 1}, "on_each_pair's_order": {"agree": 164, "disagree": 0, "too_close_to_tell": 7}, "mean_difference": -0.0132, "mean_absolute_difference_as_percent_of_the_mean_size": 2.8, "mean_absolute_difference_in_changes_between_members_as_percent_of_their_mean_size": 2.9}}}]}